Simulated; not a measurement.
{"series": "Ideal strengths of C54 RuAl2", "what_changes": "the load", "about": "These values are gathered from the members' own records, and the series may have further members that aren't given here. A pair of members is compared in the methods that have both. The methods disagree on it if two put it in opposite orders, each by more than any stated margin, and it's otherwise too close to tell if one is within that margin. Signs are counted likewise. A percentage is null where the mean size is within the margin. Agreement between methods doesn't show that they're right.", "quantities": [{"quantity": "the peak stress, in GPa", "methods_and_checks": [{"for": ["tension along [0 0 1]", "tension along [0 1 0]", "tension along [1 0 0]"], "about": "The ideal strength is the first peak of the true stress against the engineering strain, along a path that keeps the cell's periodicity and the symmetry that the load leaves. It is an upper bound for a crystal with no defects, and real ones usually fail far below it. Each functional followed its own path in VASP 6.6.1 (a patched build), but any value of HSE06's is an estimate from a single point. On the cases calculated so far, the main method missed its check against published measurements, most of them taken from abstracts or at second hand: the limit in tension should be at least the strength of the best whiskers, nanowires and sheets, and was 2.4 times that at the median of 31 axes. But it was over 10% below in 5, mostly fcc metals along [1 1 0], whose measurements are themselves doubtful. Over all, the order was right in 84% of the pairs whose measurements differ by over 30%."}, {"for": ["shear on (0 0 1) along [0 1 0]", "shear on (0 0 1) along [1 1 0]", "shear on (0 1 1) along [0 1 -1]"], "about": "The ideal strength is the first peak of the true stress against the engineering strain, along a path that keeps the cell's periodicity and the symmetry that the load leaves. It is an upper bound for a crystal with no defects, and real ones usually fail far below it. Each functional followed its own path in VASP 6.6.1 (a patched build), but any value of HSE06's is an estimate from a single point. On the cases calculated so far, the main method missed its check against published measurements, most of them taken from abstracts or at second hand: a crystal's lowest limit in shear differed from the stress at an indenter's first pop-in by 38% (1.9 GPa) at the median of 22 crystals, and was the higher in 12, and the order was right in 83% of the pairs whose measurements differ by over 30%."}], "members": [{"member": "tension along [0 0 1]", "note": "In r²SCAN the path becomes unstable at about 9.8% strain and 24.5 GPa, which is 80% of its highest stress, by a soft phonon at Γ. Beyond that the crystal would leave this path. It may fail there, or turn into a less symmetric form that carries more, which wasn't followed.", "r2SCAN": 30.6, "PBEsol": 29.4, "RPBE": 25.7, "HSE06": 30.9}, {"member": "tension along [0 1 0]", "note": "In r²SCAN the path becomes unstable at very roughly 10.2% strain and 23.8 GPa, which is 76% of its highest stress, by a long elastic wave that runs along about (1, 0, 0) in x, y and z and moves the atoms along (0, 1, 0), or else by a phonon at Γ, which is imaginary in the same test. The tests place it only between 23.5 and 26.7 GPa. Beyond that the crystal would leave this path. It may fail there, or turn into a less symmetric form that carries more, which wasn't followed.", "r2SCAN": 31.4, "PBEsol": 28.8, "RPBE": 25.7, "HSE06": 29.8}, {"member": "tension along [1 0 0]", "note": "In r²SCAN the path becomes unstable at about 12.9% strain and 23.5 GPa, which is 85% of its highest stress, by a soft phonon at q = (0, 0.667, 0). Beyond that the crystal would leave this path. It may fail there, or turn into a less symmetric form that carries more, which wasn't followed.", "r2SCAN": 27.8, "PBEsol": 26.4, "RPBE": 23.4, "HSE06": 28.8}, {"member": "shear on (0 0 1) along [0 1 0]", "note": "In r²SCAN the path becomes unstable at very roughly 17.7% strain and 18.7 GPa, which is 93% of its highest stress, by a long elastic wave that runs along about (0, -1, 0) in x, y and z and moves the atoms along (0.1, 0, 1). The tests place it only between 18.6 and 20.0 GPa. Beyond that the crystal would leave this path. It may fail there, or turn into a less symmetric form that carries more, which wasn't followed.", "r2SCAN": 20.0, "PBEsol": 18.9, "RPBE": 17.3, "HSE06": 22.0}, {"member": "shear on (0 0 1) along [1 1 0]", "r2SCAN": 15.4, "PBEsol": 14.4, "RPBE": 13.3, "HSE06": 18.1}, {"member": "shear on (0 1 1) along [0 1 -1]", "note": "In r²SCAN the path becomes unstable at about 17.1% strain and 19.5 GPa, which is 84% of its highest stress, by a soft phonon at Γ. Beyond that the crystal would leave this path. It may fail there, or turn into a less symmetric form that carries more, which wasn't followed.", "r2SCAN": 23.1, "PBEsol": 21.2, "RPBE": 19.0, "HSE06": 21.5}], "agreement": {"margin": 0.2, "all methods": {"on_each_member's_sign": {"agree": 6, "disagree": 0}, "on_each_pair's_order": {"agree": 13, "disagree": 2}}, "PBEsol against r2SCAN": {"on_each_member's_sign": {"agree": 6, "disagree": 0}, "on_each_pair's_order": {"agree": 14, "disagree": 1}, "mean_difference": -1.53, "mean_absolute_difference_as_percent_of_the_mean_size": 6.2, "mean_absolute_difference_in_changes_between_members_as_percent_of_their_mean_size": 9.1}, "RPBE against r2SCAN": {"on_each_member's_sign": {"agree": 6, "disagree": 0}, "on_each_pair's_order": {"agree": 14, "disagree": 0, "too_close_to_tell": 1}, "mean_difference": -3.98, "mean_absolute_difference_as_percent_of_the_mean_size": 16.1, "mean_absolute_difference_in_changes_between_members_as_percent_of_their_mean_size": 21.4}, "HSE06 against r2SCAN": {"on_each_member's_sign": {"agree": 6, "disagree": 0}, "on_each_pair's_order": {"agree": 13, "disagree": 2}, "mean_difference": 0.467, "mean_absolute_difference_as_percent_of_the_mean_size": 6.2, "mean_absolute_difference_in_changes_between_members_as_percent_of_their_mean_size": 28.3}}}, {"quantity": "the strain at the peak, in per cent", "methods_and_checks": [{"for": ["tension along [0 0 1]", "tension along [0 1 0]", "tension along [1 0 0]"], "about": "The ideal strength is the first peak of the true stress against the engineering strain, along a path that keeps the cell's periodicity and the symmetry that the load leaves. It is an upper bound for a crystal with no defects, and real ones usually fail far below it. Each functional followed its own path in VASP 6.6.1 (a patched build), but any value of HSE06's is an estimate from a single point. On the cases calculated so far, the main method missed its check against published measurements, most of them taken from abstracts or at second hand: the limit in tension should be at least the strength of the best whiskers, nanowires and sheets, and was 2.4 times that at the median of 31 axes. But it was over 10% below in 5, mostly fcc metals along [1 1 0], whose measurements are themselves doubtful. Over all, the order was right in 84% of the pairs whose measurements differ by over 30%."}, {"for": ["shear on (0 0 1) along [0 1 0]", "shear on (0 0 1) along [1 1 0]", "shear on (0 1 1) along [0 1 -1]"], "about": "The ideal strength is the first peak of the true stress against the engineering strain, along a path that keeps the cell's periodicity and the symmetry that the load leaves. It is an upper bound for a crystal with no defects, and real ones usually fail far below it. Each functional followed its own path in VASP 6.6.1 (a patched build), but any value of HSE06's is an estimate from a single point. On the cases calculated so far, the main method missed its check against published measurements, most of them taken from abstracts or at second hand: a crystal's lowest limit in shear differed from the stress at an indenter's first pop-in by 38% (1.9 GPa) at the median of 22 crystals, and was the higher in 12, and the order was right in 83% of the pairs whose measurements differ by over 30%."}], "members": [{"member": "tension along [0 0 1]", "note": "In r²SCAN the path becomes unstable at about 9.8% strain and 24.5 GPa, which is 80% of its highest stress, by a soft phonon at Γ. Beyond that the crystal would leave this path. It may fail there, or turn into a less symmetric form that carries more, which wasn't followed.", "r2SCAN": 17.5, "PBEsol": 20.0, "RPBE": 17.5}, {"member": "tension along [0 1 0]", "note": "In r²SCAN the path becomes unstable at very roughly 10.2% strain and 23.8 GPa, which is 76% of its highest stress, by a long elastic wave that runs along about (1, 0, 0) in x, y and z and moves the atoms along (0, 1, 0), or else by a phonon at Γ, which is imaginary in the same test. The tests place it only between 23.5 and 26.7 GPa. Beyond that the crystal would leave this path. It may fail there, or turn into a less symmetric form that carries more, which wasn't followed.", "r2SCAN": 22.5, "PBEsol": 22.5, "RPBE": 20.0}, {"member": "tension along [1 0 0]", "note": "In r²SCAN the path becomes unstable at about 12.9% strain and 23.5 GPa, which is 85% of its highest stress, by a soft phonon at q = (0, 0.667, 0). Beyond that the crystal would leave this path. It may fail there, or turn into a less symmetric form that carries more, which wasn't followed.", "r2SCAN": 25.0, "PBEsol": 25.0, "RPBE": 25.0}, {"member": "shear on (0 0 1) along [0 1 0]", "note": "In r²SCAN the path becomes unstable at very roughly 17.7% strain and 18.7 GPa, which is 93% of its highest stress, by a long elastic wave that runs along about (0, -1, 0) in x, y and z and moves the atoms along (0.1, 0, 1). The tests place it only between 18.6 and 20.0 GPa. Beyond that the crystal would leave this path. It may fail there, or turn into a less symmetric form that carries more, which wasn't followed.", "r2SCAN": 21.0, "PBEsol": 21.0, "RPBE": 21.9}, {"member": "shear on (0 0 1) along [1 1 0]", "r2SCAN": 28.0, "PBEsol": 28.0, "RPBE": 28.0}, {"member": "shear on (0 1 1) along [0 1 -1]", "note": "In r²SCAN the path becomes unstable at about 17.1% strain and 19.5 GPa, which is 84% of its highest stress, by a soft phonon at Γ. Beyond that the crystal would leave this path. It may fail there, or turn into a less symmetric form that carries more, which wasn't followed.", "r2SCAN": 28.0, "PBEsol": 26.2, "RPBE": 26.0}], "agreement": {"margin": 2.0, "all methods": {"on_each_member's_sign": {"agree": 6, "disagree": 0}, "on_each_pair's_order": {"agree": 11, "disagree": 0, "too_close_to_tell": 4}}, "PBEsol against r2SCAN": {"on_each_member's_sign": {"agree": 6, "disagree": 0}, "on_each_pair's_order": {"agree": 11, "disagree": 0, "too_close_to_tell": 4}, "mean_difference": 0.117, "mean_absolute_difference_as_percent_of_the_mean_size": 3.0, "mean_absolute_difference_in_changes_between_members_as_percent_of_their_mean_size": 28.3}, "RPBE against r2SCAN": {"on_each_member's_sign": {"agree": 6, "disagree": 0}, "on_each_pair's_order": {"agree": 12, "disagree": 0, "too_close_to_tell": 3}, "mean_difference": -0.6, "mean_absolute_difference_as_percent_of_the_mean_size": 3.8, "mean_absolute_difference_in_changes_between_members_as_percent_of_their_mean_size": 30.3}}}]}